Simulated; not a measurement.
{"series": "Thermal ALD from RuO4 and CH3OH", "what_changes": "the film or its face", "about": "These values are gathered from the members' own records, and the series may have further members that aren't given here. A pair of members is compared in the methods that have both. The methods disagree on it if two put it in opposite orders, each by more than any stated margin, and it's otherwise too close to tell if one is within that margin. Signs are counted likewise. A percentage is null where the mean size is within the margin. Agreement between methods doesn't show that they're right.", "quantities": [{"quantity": "the lowest temperature at which the precursor by itself goes on depositing its metal, or a carbide, nitride, oxide or phosphide of it, in K", "methods_and_checks": ["Our own mean-field simulations of thermal ALD on one face of the film, every 25 °C from 50 to 650 °C, with rate constants from plane-wave DFT: rev-vdW-DF2's structures and vibrations, and each functional's single points. Doses are 10 Pa of the precursor for 2 s and 100 Pa of each co-reactant for 10 s. optB88-vdW is close kin to rev-vdW-DF2, and RPBE has no dispersion, which can give a molecule a false barrier to landing. The model has only the film's own surface and buries free carbon only where a quantity says so, so it can miss the decomposition that ends a real window. It assumes that by-products never return, so that an uphill cycle can run, that a dose of Si or B limits itself, and that just one layer of a compound film can react in a cycle, and mixes freely. It also assumes that H and a co-reactant's own species don't crowd the precursor's, though in DFT's layers they do. Many windows rest on that, so a note gives rev-vdW-DF2's value with shared crowding where it differs. Each cycle has its own list of steps, whose choice can change a carbon-bearing precursor's growth hundreds of times, and decide whether there is any. A full layer can jam, since a step's products need their whole size in it, which can give a false lack of growth. Growth can be very sensitive to those sizes: making one residue 7% smaller cut one cycle's a hundredfold, and giving fragments that differ only in H their own sizes, in place of one, moved some onsets by over 200 K, in several functionals alike. Growth counts as the film's where it's near its composition, the precursor doesn't go on depositing with its residues, and no one foreign solid stays favoured, with over one atom a nm² of its foreign elements on the face, through all the doses (in unlimited growth, the precursor's) of the last cycle, or of most of the last ones where they swing. One usually is after some dose, so a real film may be impure. Growth doesn't count as self-limited where a longer dose of the precursor, or of a co-reactant with Al or Zn, was found to raise the deposit steeply, to several layers. All four functionals put every checked deposition from a halide, a carbonyl or RuO4 too far uphill, by about half of its enthalpy's mean size, so a lack of growth, or etching, may be false even where they agree. This model missed our pass mark against published processes (70% of each outcome right, and temperatures within 50 K, better than guessing their median and 75% in order). So did an earlier version, whose cases guided its changes. It ran at its own doses, on flat faces, and is fitted to no case, but wasn't built blind to any. Growth counted, self-limited or not, at any temperature that the paper tried, unless one foreign solid stayed favoured. The figures are rev-vdW-DF2's. Its new cases are too few for a pass. Of 6 processes that grew the metal, it grew it in 3, but all of those are just old cases with one more dose. In 6 that grew an oxide or a nitride, it grew no metal, but nothing else either. For 7 precursors, its temperatures of decomposition were a mean 219 K from the published ones (42% of the absolute temperature; +162 K with its sign), or 120 K (23%; +40 K) if their carbon can become graphite, against 85 K for guessing their median. Many of the published ones are only upper bounds, and one is disputed. On the old cases, which are no test of the changes, it grew the metal in 19 of the 24 that did (RPBE in 4, and rev-vdW-DF2 in 2 if every adsorbate crowds every other), and wrongly in 3 of the 11 that didn't. It was off by 78 K (16%; +58 K) in 18 lowest reported temperatures of growth, against 47 K for guessing, and by 267 K (50%; +255 K) in 8 of decomposition, or 126 K (24%; +37 K) with graphite, against 86 K. Temperatures outside 50 to 650 °C count as those ends, and without graphite 9 of the 15 precursors didn't decompose below 650 °C. Most of the processes that grew the metal burn the ligands of Ru, Rh or Ir, and none confirms the model's growth from a chloride, or of a silicide or an aluminide. The model also missed our pass mark on published processes for Co, Cu, Ni, Pt, W and four nitrides, with no silicide or aluminide among them. They were listed beforehand, but the model was then changed after runs on closely related cycles, and a few weren't calculated. In rev-vdW-DF2 it grew the metal in 13 of 15 that did (7 if every adsorbate crowds every other, and 4 in RPBE), though two of those were only a Cu precursor's own decomposition. The count stayed at 13 until more of nitrogen's steps were added, which made it 14, but that came after these results had been seen, so the gain is no test. It grew the metal in just 2 of 12 more that had been set aside as poorer tests. It grew a conducting nitride in 2 of 10 that did, and only from 450 °C. Of 28 that gave an oxide, another nitride or nothing, it wrongly grew the conductor in 11 (4 with that crowding), and nothing in 14. With O₂ or O₃ as the only co-reactant, all 12 processes of Co, Cu, Ni and W really gave oxides, but it gave the metal in 7. It was off by a mean 122 K (23% of the absolute temperature; +89 K with its sign) in 11 lowest reported temperatures of growth, most of all on the nitrides, against 79 K for guessing their median. In 11 temperatures of decomposition, many only bounds and none on Cu or Ni, it was off by 264 K (51%; +264 K), or 135 K (26%; +84 K) with graphite, against 66 K. Those figures count as 650 °C the 2 that didn't grow below that, and the 7 that didn't decompose (1 with graphite)."], "members": [{"member": "Ru(0001)", "note": "None up to 923 K in rev-vdW-DF2 and RPBE. RuO3 leaves as fast as its vapour pressure in the model allows at 425 to 650 °C in rev-vdW-DF2; 625 to 650 °C in r²SCAN+rVV10; 450 to 650 °C in optB88-vdW. That rate is an upper bound, and the pressure can be several powers of ten off, so any etching, onset or end of growth there is unsure.", "r²SCAN+rVV10": 823.0, "optB88-vdW": 898.0}, {"member": "Ru(10-11)", "note": "None up to 923 K in RPBE. In RPBE it may lie at a temperature above 673 K whose equations couldn't be integrated. RuO3 leaves as fast as its vapour pressure in the model allows at 425 to 650 °C in rev-vdW-DF2; 625 to 650 °C in r²SCAN+rVV10; 450 to 650 °C in optB88-vdW. That rate is an upper bound, and the pressure can be several powers of ten off, so any etching, onset or end of growth there is unsure. In rev-vdW-DF2 at 50 to 425 °C the cycles leave over 1.5 units of adsorbed oxide on each nm². It's crowded by its footprint, a rough rule on which the growth can depend strongly.", "rev-vdW-DF2": 673.0, "r²SCAN+rVV10": 698.0, "optB88-vdW": 673.0}, {"member": "Ru(10-15)", "note": "None up to 923 K in RPBE. In the model all sites are alike, and each fragment and top has the best place that was found, so on this face every site can act as the step's edge, and the terraces have no paths of their own. RuO3 leaves as fast as its vapour pressure in the model allows at 425 to 650 °C in rev-vdW-DF2; 625 to 650 °C in r²SCAN+rVV10; 450 to 650 °C in optB88-vdW. That rate is an upper bound, and the pressure can be several powers of ten off, so any etching, onset or end of growth there is unsure. In rev-vdW-DF2 at 50 to 625 °C the cycles leave over 1.5 units of adsorbed oxide on each nm². It's crowded by its footprint, a rough rule on which the growth can depend strongly.", "rev-vdW-DF2": 648.0, "r²SCAN+rVV10": 698.0, "optB88-vdW": 648.0}], "agreement": {"margin": 25.0, "all methods": {"on_each_member's_sign": {"agree": 3, "disagree": 0}, "on_each_pair's_order": {"agree": 2, "disagree": 0, "too_close_to_tell": 1}}, "optB88-vdW against r²SCAN+rVV10": {"on_each_member's_sign": {"agree": 3, "disagree": 0}, "on_each_pair's_order": {"agree": 2, "disagree": 0, "too_close_to_tell": 1}, "mean_difference": 0.0, "mean_absolute_difference_as_percent_of_the_mean_size": 6.8, "mean_absolute_difference_in_changes_between_members_as_percent_of_their_mean_size": 100.0}, "rev-vdW-DF2 against r²SCAN+rVV10": {"on_each_member's_sign": {"agree": 2, "disagree": 0}, "on_each_pair's_order": {"agree": 0, "disagree": 0, "too_close_to_tell": 1}, "mean_difference": -37.5, "mean_absolute_difference_as_percent_of_the_mean_size": 5.4, "mean_absolute_difference_in_changes_between_members_as_percent_of_their_mean_size": null}}}, {"quantity": "the width of the film's window of self-limited growth up to 400 °C, in K (25 for each temperature in it)", "methods_and_checks": ["Our own mean-field simulations of thermal ALD on one face of the film, every 25 °C from 50 to 650 °C, with rate constants from plane-wave DFT: rev-vdW-DF2's structures and vibrations, and each functional's single points. Doses are 10 Pa of the precursor for 2 s and 100 Pa of each co-reactant for 10 s. optB88-vdW is close kin to rev-vdW-DF2, and RPBE has no dispersion, which can give a molecule a false barrier to landing. The model has only the film's own surface and buries free carbon only where a quantity says so, so it can miss the decomposition that ends a real window. It assumes that by-products never return, so that an uphill cycle can run, that a dose of Si or B limits itself, and that just one layer of a compound film can react in a cycle, and mixes freely. It also assumes that H and a co-reactant's own species don't crowd the precursor's, though in DFT's layers they do. Many windows rest on that, so a note gives rev-vdW-DF2's value with shared crowding where it differs. Each cycle has its own list of steps, whose choice can change a carbon-bearing precursor's growth hundreds of times, and decide whether there is any. A full layer can jam, since a step's products need their whole size in it, which can give a false lack of growth. Growth can be very sensitive to those sizes: making one residue 7% smaller cut one cycle's a hundredfold, and giving fragments that differ only in H their own sizes, in place of one, moved some onsets by over 200 K, in several functionals alike. Growth counts as the film's where it's near its composition, the precursor doesn't go on depositing with its residues, and no one foreign solid stays favoured, with over one atom a nm² of its foreign elements on the face, through all the doses (in unlimited growth, the precursor's) of the last cycle, or of most of the last ones where they swing. One usually is after some dose, so a real film may be impure. Growth doesn't count as self-limited where a longer dose of the precursor, or of a co-reactant with Al or Zn, was found to raise the deposit steeply, to several layers. All four functionals put every checked deposition from a halide, a carbonyl or RuO4 too far uphill, by about half of its enthalpy's mean size, so a lack of growth, or etching, may be false even where they agree. This model missed our pass mark against published processes (70% of each outcome right, and temperatures within 50 K, better than guessing their median and 75% in order). So did an earlier version, whose cases guided its changes. It ran at its own doses, on flat faces, and is fitted to no case, but wasn't built blind to any. Growth counted, self-limited or not, at any temperature that the paper tried, unless one foreign solid stayed favoured. The figures are rev-vdW-DF2's. Its new cases are too few for a pass. Of 6 processes that grew the metal, it grew it in 3, but all of those are just old cases with one more dose. In 6 that grew an oxide or a nitride, it grew no metal, but nothing else either. For 7 precursors, its temperatures of decomposition were a mean 219 K from the published ones (42% of the absolute temperature; +162 K with its sign), or 120 K (23%; +40 K) if their carbon can become graphite, against 85 K for guessing their median. Many of the published ones are only upper bounds, and one is disputed. On the old cases, which are no test of the changes, it grew the metal in 19 of the 24 that did (RPBE in 4, and rev-vdW-DF2 in 2 if every adsorbate crowds every other), and wrongly in 3 of the 11 that didn't. It was off by 78 K (16%; +58 K) in 18 lowest reported temperatures of growth, against 47 K for guessing, and by 267 K (50%; +255 K) in 8 of decomposition, or 126 K (24%; +37 K) with graphite, against 86 K. Temperatures outside 50 to 650 °C count as those ends, and without graphite 9 of the 15 precursors didn't decompose below 650 °C. Most of the processes that grew the metal burn the ligands of Ru, Rh or Ir, and none confirms the model's growth from a chloride, or of a silicide or an aluminide. The model also missed our pass mark on published processes for Co, Cu, Ni, Pt, W and four nitrides, with no silicide or aluminide among them. They were listed beforehand, but the model was then changed after runs on closely related cycles, and a few weren't calculated. In rev-vdW-DF2 it grew the metal in 13 of 15 that did (7 if every adsorbate crowds every other, and 4 in RPBE), though two of those were only a Cu precursor's own decomposition. The count stayed at 13 until more of nitrogen's steps were added, which made it 14, but that came after these results had been seen, so the gain is no test. It grew the metal in just 2 of 12 more that had been set aside as poorer tests. It grew a conducting nitride in 2 of 10 that did, and only from 450 °C. Of 28 that gave an oxide, another nitride or nothing, it wrongly grew the conductor in 11 (4 with that crowding), and nothing in 14. With O₂ or O₃ as the only co-reactant, all 12 processes of Co, Cu, Ni and W really gave oxides, but it gave the metal in 7. It was off by a mean 122 K (23% of the absolute temperature; +89 K with its sign) in 11 lowest reported temperatures of growth, most of all on the nitrides, against 79 K for guessing their median. In 11 temperatures of decomposition, many only bounds and none on Cu or Ni, it was off by 264 K (51%; +264 K), or 135 K (26%; +84 K) with graphite, against 66 K. Those figures count as 650 °C the 2 that didn't grow below that, and the 7 that didn't decompose (1 with graphite)."], "members": [{"member": "Ru(0001)", "note": "RuO3 leaves as fast as its vapour pressure in the model allows at 425 to 650 °C in rev-vdW-DF2; 625 to 650 °C in r²SCAN+rVV10; 450 to 650 °C in optB88-vdW. That rate is an upper bound, and the pressure can be several powers of ten off, so any etching, onset or end of growth there is unsure. Up to 400 °C the film is etched as RuO3 in only some functionals (375 to 400 °C in RPBE), so that may be their error. At 375 °C that gas's vapour pressure is about 1e-7 Pa in rev-vdW-DF2, 1e-12 Pa in r²SCAN+rVV10, 1e-7 Pa in optB88-vdW and 1e4 Pa in RPBE.", "rev-vdW-DF2": 0.0, "r²SCAN+rVV10": 0.0, "optB88-vdW": 0.0, "RPBE": 0.0}, {"member": "Ru(10-11)", "note": "RuO3 leaves as fast as its vapour pressure in the model allows at 425 to 650 °C in rev-vdW-DF2; 625 to 650 °C in r²SCAN+rVV10; 450 to 650 °C in optB88-vdW. That rate is an upper bound, and the pressure can be several powers of ten off, so any etching, onset or end of growth there is unsure. Up to 400 °C the film is etched as RuO3 in only some functionals (300 to 400 °C in RPBE), so that may be their error. At 300 °C that gas's vapour pressure is about 1e-9 Pa in rev-vdW-DF2, 1e-15 Pa in r²SCAN+rVV10, 1e-10 Pa in optB88-vdW and 1e3 Pa in RPBE. In rev-vdW-DF2 at 50 to 425 °C the cycles leave over 1.5 units of adsorbed oxide on each nm². It's crowded by its footprint, a rough rule on which the growth can depend strongly.", "rev-vdW-DF2": 0.0, "r²SCAN+rVV10": 0.0, "optB88-vdW": 0.0, "RPBE": 0.0}, {"member": "Ru(10-15)", "note": "In the model all sites are alike, and each fragment and top has the best place that was found, so on this face every site can act as the step's edge, and the terraces have no paths of their own. RuO3 leaves as fast as its vapour pressure in the model allows at 425 to 650 °C in rev-vdW-DF2; 625 to 650 °C in r²SCAN+rVV10; 450 to 650 °C in optB88-vdW. That rate is an upper bound, and the pressure can be several powers of ten off, so any etching, onset or end of growth there is unsure. Up to 400 °C the film is etched as RuO3 in only some functionals (225 to 400 °C in RPBE), so that may be their error. At 225 °C that gas's vapour pressure is about 1e-12 Pa in rev-vdW-DF2, 1e-19 Pa in r²SCAN+rVV10, 1e-13 Pa in optB88-vdW and 1e2 Pa in RPBE. In rev-vdW-DF2 at 50 to 625 °C the cycles leave over 1.5 units of adsorbed oxide on each nm². It's crowded by its footprint, a rough rule on which the growth can depend strongly.", "rev-vdW-DF2": 0.0, "r²SCAN+rVV10": 0.0, "optB88-vdW": 0.0, "RPBE": 0.0}], "agreement": {"margin": 25.0, "all methods but RPBE": {"on_each_member's_sign": {"agree": 0, "disagree": 0, "too_close_to_tell": 3}, "on_each_pair's_order": {"agree": 0, "disagree": 0, "too_close_to_tell": 3}}, "all methods": {"on_each_member's_sign": {"agree": 0, "disagree": 0, "too_close_to_tell": 3}, "on_each_pair's_order": {"agree": 0, "disagree": 0, "too_close_to_tell": 3}}, "r²SCAN+rVV10 against rev-vdW-DF2": {"on_each_member's_sign": {"agree": 0, "disagree": 0, "too_close_to_tell": 3}, "on_each_pair's_order": {"agree": 0, "disagree": 0, "too_close_to_tell": 3}, "mean_difference": 0.0, "mean_absolute_difference_as_percent_of_the_mean_size": null, "mean_absolute_difference_in_changes_between_members_as_percent_of_their_mean_size": null}, "optB88-vdW against rev-vdW-DF2": {"on_each_member's_sign": {"agree": 0, "disagree": 0, "too_close_to_tell": 3}, "on_each_pair's_order": {"agree": 0, "disagree": 0, "too_close_to_tell": 3}, "mean_difference": 0.0, "mean_absolute_difference_as_percent_of_the_mean_size": null, "mean_absolute_difference_in_changes_between_members_as_percent_of_their_mean_size": null}, "RPBE against rev-vdW-DF2": {"on_each_member's_sign": {"agree": 0, "disagree": 0, "too_close_to_tell": 3}, "on_each_pair's_order": {"agree": 0, "disagree": 0, "too_close_to_tell": 3}, "mean_difference": 0.0, "mean_absolute_difference_as_percent_of_the_mean_size": null, "mean_absolute_difference_in_changes_between_members_as_percent_of_their_mean_size": null}}}]}